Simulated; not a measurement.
{"property": "cleavage with guests", "host": "Cu", "host_structure": "fcc", "plane": "(1 1 1)", "guest": "Mn on Cu sites", "coverage": "9.04 per nm², which is 1 in 2 of the plane's own cells", "series": ["The cleavage of fcc Cu on (1 1 1), with guests on Cu sites, 1 in 2 cells", "The cleavage of fcc Cu on (1 1 1), with Mn on Cu sites"], "definition": "The guests lie in an ordered sheet at the cut. The work of separation is the energy to part the crystal at a cut, per unit area, and so is the sum of the two new faces' energies. The rigid one moves the two sides apart with no atom relaxed, and the traction is its slope with the opening. The relaxed work's change for each guest is the guest's energy on the new face less that in the crystal, which is the segregation energy in Rice and Wang's theory of embrittlement. A negative one weakens the crystal. The number of guests is fixed, as in a fast fracture, and every cell is neutral. The relaxed work takes them from their lowest form in the crystal to their lowest on a face, and the rigid one parts the crystal as it has relaxed around them. The rigid values are those of one cut. The cut one layer further along, or one that leaves the guests on the other half, can be weaker. Other defects of the same atoms in the crystal, such as an interstitial guest beside a vacancy, weren't searched, and may be lower. The z axis is the plane's normal, so a slab's upper face is (1 1 1).", "method": "r²SCAN in VASP 6.6.1 (a patched build), on 14 sites that are 14.4 Å thick, in a cell of 2.53 × 4.38 Å, with about 12.5 Å of vacuum once they're apart. The learned potential PET-MAD ranked the plane's cuts, of which r²SCAN's lowest was taken, and searched the clean faces for a reconstruction in this cell. It then relaxed the guest from the faces' outermost Cu sites, and from each sort of Cu site in the crystal, in 23 relaxations. r²SCAN relaxed the lowest forms, and every value and structure here is DFT's. In the crystal the plane's lattice and the cell's lean were held, and its height relaxed on the coarser mesh, so the traction at no opening isn't quite zero. The guest started from 10.5 and 3.5 μB, which VASP spreads over all its valence electrons, so that its d shell gets under half. Proposed forms in which a layer peels off, or a whole dense plane of a clean face slides onto other sites, were left out, since in a metastable crystal they begin another phase. The slab's middle, with 2 of its atoms, was held as in the crystal. The rest was relaxed on 72 k-points, and the energy is on 216 k-points, with Methfessel–Paxton smearing of 0.3 eV and, where its faces differ, a dipole correction. A relaxation had that only if the slab has a gap and its two vacuum levels differ by over 1 eV. The closed cell has the same points in the plane, and its cut was opened by lengthening its third vector, with fewer points along that as it opens, which can move the curve's tail by up to 3% of the work. All values are from plane waves to 600 eV and the PAW datasets Cu_GW and Mn_sv_GW. Stresses were corrected for the basis's Pulay stress. The clean cells were run without spin. PBEsol, RPBE and r²SCAN+rVV10 repeated the key energies, and the traction at r²SCAN's peak, as single points on its structures, strained to their own lattices, but for r²SCAN+rVV10, which is on r²SCAN's. The other functionals had the starting moments of r²SCAN's magnetic states, and tried no others. Bader's charges are from critic2. Neighbours are listed out to 3.08 Å, or to 1.22 times the nearest one's distance if that is more, and gaps are those on the k-mesh. There is no spin–orbit coupling, zero-point motion or temperature.", "known_errors": "On the cases calculated so far, the main method missed its check against published measurements, most of them taken from abstracts or at second hand: against solutes' measured enthalpies of segregation to elements' surfaces, the sign was right in 63 of 69. The size was off by 85% (0.33 eV) at the median of 30, and typically 1.7 times the measured one, and the order was right in 87% of the pairs whose measurements differ by over 30%. In a few tests, a finer k-mesh, a thicker slab or single points in a second code, our DFT code, moved a guest's change in the relaxed work by about 0.01 eV, or under 1% of its cell's work. A harder search of 9 random cases moved none by over 0.01 eV. Those forms are included, but a face, or a guest on a site, may have a lower one too. The changes in the rigid work and the traction depend far more on the guest's form, and on how it lies to the cut: with N in AlN, two equally low forms give the first as 0.0 and −1.0 eV. ", "change_in_the_relaxed_work_eV_per_guest": {"r2SCAN": -0.05, "PBEsol": 0.12, "RPBE": 0.1, "r2SCAN+rVV10": -0.06}, "agreement_on_that_change": "The methods disagree on the sign. They span 0.18 eV, or 218% of their mean size.", "change_in_the_relaxed_work_percent": {"r2SCAN": -2.4, "PBEsol": 5.2, "RPBE": 6.4, "r2SCAN+rVV10": -2.3}, "change_in_the_rigid_work_eV_per_guest": {"r2SCAN": -0.01, "PBEsol": 0.12, "RPBE": 0.11, "r2SCAN+rVV10": -0.02}, "change_in_the_peak_traction_percent": {"r2SCAN": -0.3, "PBEsol": 5.2, "RPBE": 4.6, "r2SCAN+rVV10": -0.8}, "agreement_on_the_traction's_change": "A method is within 1.5 percentage points of zero, so the sign is unsure. The methods span 6 percentage points, or 220% of their mean size.", "relaxed_work_of_separation_J_per_m2": {"with_guests": {"r2SCAN": 3.07, "PBEsol": 3.46, "RPBE": 2.37, "r2SCAN+rVV10": 3.64}, "clean": {"r2SCAN": 3.14, "PBEsol": 3.29, "RPBE": 2.23, "r2SCAN+rVV10": 3.73}}, "peak_traction_GPa": {"with_guests": {"r2SCAN": 22.2, "PBEsol": 24.8, "RPBE": 18.1, "r2SCAN+rVV10": 23.9}, "clean": {"r2SCAN": 22.2, "PBEsol": 23.6, "RPBE": 17.3, "r2SCAN+rVV10": 24.1}}, "cut": {"bonds_broken_in_the_cell": "6 Cu–Cu of 2.53 Å", "outermost_atoms": "2 Cu on both faces", "gap_between_its_atomic_planes_ang": 2.06}, "perfect_crystal_r2SCAN": {"space_group": "Fm-3m (225)", "conventional_cell_to_which_the_indices_refer": {"a_ang": 3.573}, "atoms": [{"element": "Cu", "neighbours_ang": "12 Cu at 2.527", "bader_charge_e": 0.0}]}, "guest_in_the_crystal_r2SCAN": {"distance_from_the_cut's_middle_ang": 1.07, "neighbours_ang": "4 Cu at 2.527, 2 Mn at 2.527, 2 Cu at 2.573, 4 Cu at 2.599", "bader_charge_e": 0.53, "moment_muB": 3.61, "expansion_along_the_normal_ang": 0.15, "starts_on_the_coarser_mesh": [{"start": "one of the search's, from 10.5 μB on the guest", "ended": "as the one given"}, {"start": "one of the search's, from 3.5 μB on the guest", "energy_eV": 0.0}], "structure": {"cell_ang": [[2.527, 0.0, 0.0], [0.0, 4.376, 0.0], [-1.263, 0.729, 14.596]], "atoms_ang": ["Cu 1.263 0.743 1.104", "Cu 2.527 1.463 3.170", "Cu 3.790 2.192 5.223", "Cu 5.053 2.914 7.288", "Cu 6.317 3.642 9.341", "Cu 7.580 4.363 11.407", "Cu 2.527 2.917 1.076", "Cu 3.790 3.649 3.151", "Cu 5.053 4.375 5.224", "Cu 6.317 5.107 7.288", "Cu 7.580 5.833 9.360", "Cu 8.844 6.566 11.435", "Cu 10.107 7.294 13.554", "Mn 8.844 5.106 13.554"]}}, "guest_on_a_face_r2SCAN": {"face": "upper", "height_over_the_host's_outermost_atom_ang": 0.21, "neighbours_ang": "2 Mn at 2.527, 4 Cu at 2.536, 2 Cu at 2.666, 1 Cu at 2.680", "bader_charge_e": 0.46, "moment_muB": 3.81, "work_function_eV": {"upper_face": 4.58, "lower_face": 4.85}, "moment_muB_per_cell": 4.13, "starts_on_the_coarser_mesh": [{"start": "one of the search's, from 10.5 μB on the guest", "ended": "as the one given"}, {"start": "one of the search's, from 3.5 μB on the guest", "energy_eV": 0.0}, {"start": "one of the search's, from 10.5 μB on the guest", "energy_eV": 0.0}], "structure": {"cell_ang": [[2.527, 0.0, 0.0], [0.0, 4.376, 0.0], [0.0, 0.0, 24.9]], "atoms_ang": ["Cu 1.262 0.729 6.292", "Cu 2.526 1.459 8.335", "Cu 3.789 2.189 10.384", "Cu 5.053 2.918 12.439", "Cu 6.316 3.647 14.498", "Cu 7.579 4.381 16.565", "Cu 2.526 2.918 6.293", "Cu 3.789 3.647 8.334", "Cu 5.053 4.376 10.384", "Cu 6.316 5.106 12.439", "Cu 7.579 5.832 14.497", "Cu 8.843 6.554 16.547", "Cu 10.106 7.285 18.587", "Mn 8.843 5.101 18.799"]}}, "clean_slab_r2SCAN": {"work_function_eV": 4.84, "largest_move_from_the_crystal's_sites_ang": 0.03}, "rigid_opening_with_guests_r2SCAN": {"columns": ["opening_ang", "energy_J_per_m2", "traction_GPa", "largest_moment_muB"], "rows": ["0 | 0.0 | 0.51 | 3.61", "0.25 | 0.276 | 18.4 | 3.67", "0.45 | 0.691 | 22.0 | 3.7", "0.49 | 0.78 | 22.2 | 3.7", "0.65 | 1.13 | 21.2 | 3.72", "0.9 | 1.622 | 17.9 | 3.73", "1.4 | 2.327 | 10.7 | 3.75", "2.2 | 2.871 | 3.83 | 3.75", "apart | 3.136 | – | 3.76"]}, "rigid_opening_clean_r2SCAN": {"columns": ["opening_ang", "energy_J_per_m2", "traction_GPa"], "rows": ["0 | 0.0 | -0.06", "0.25 | 0.278 | 18.6", "0.45 | 0.699 | 22.2", "0.65 | 1.139 | 21.2", "0.9 | 1.627 | 17.7", "1.4 | 2.323 | 10.6", "2.2 | 2.87 | 4.18", "apart | 3.151 | –"]}, "run_times": ["r²SCAN relaxation of the crystal, in VASP (1 atoms): 227 s on 16 vCPUs (AMD EPYC).", "a search of cuts and their faces on the learned potential PET-MAD (7 atoms): 66 s on 16 vCPUs (Intel Xeon).", "r²SCAN relaxation of a slab, in VASP, 6 runs (7 to 14 atoms): 104 to 6,058 s each on 16 vCPUs (AMD EPYC, Intel Xeon).", "r²SCAN relaxation of a slab, from a shake, in VASP, 2 runs (7 to 14 atoms): 236 to 583 s each on 16 vCPUs (AMD EPYC).", "a search of faces in a wider cell on the learned potential PET-MAD (14 atoms): 86 s on 16 vCPUs (Intel Xeon).", "a search of a guest's sites on the learned potential PET-MAD (14 atoms): 60 s on 16 vCPUs (AMD EPYC).", "r²SCAN single point of the closed cell, in VASP, 3 runs (14 atoms): 194 to 4,128 s each on 16 vCPUs (AMD EPYC, Intel Xeon).", "r²SCAN single point of a slab, in VASP, 4 runs (14 atoms): 436 to 2,411 s each on 16 vCPUs (AMD EPYC, Intel Xeon).", "r²SCAN single point of a partly opened cut, in VASP, 13 runs (14 atoms): 543 to 3,742 s each on 16 vCPUs (AMD EPYC, Intel Xeon).", "PBEsol relaxation of the crystal, in VASP (1 atoms): 38 s on 16 vCPUs (AMD EPYC).", "PBEsol single point of the closed cell, in VASP, 2 runs (14 atoms): 347 to 1,126 s each on 16 vCPUs (AMD EPYC, Intel Xeon).", "PBEsol single point of a slab, in VASP, 4 runs (14 atoms): 268 to 1,266 s each on 16 vCPUs (AMD EPYC, Intel Xeon).", "PBEsol single point of a partly opened cut, in VASP, 2 runs (14 atoms): 470 to 1,426 s each on 16 vCPUs (AMD EPYC).", "RPBE relaxation of the crystal, in VASP (1 atoms): 43 s on 16 vCPUs (AMD EPYC).", "RPBE single point of the closed cell, in VASP, 2 runs (14 atoms): 603 to 2,133 s each on 16 vCPUs (AMD EPYC, Intel Xeon).", "RPBE single point of a slab, in VASP, 4 runs (14 atoms): 332 to 1,670 s each on 16 vCPUs (AMD EPYC, Intel Xeon).", "RPBE single point of a partly opened cut, in VASP, 2 runs (14 atoms): 465 to 1,342 s each on 16 vCPUs (AMD EPYC).", "r²SCAN+rVV10 single point of the closed cell, in VASP, 2 runs (14 atoms): 697 to 1,959 s each on 16 vCPUs (AMD EPYC, Intel Xeon).", "r²SCAN+rVV10 single point of a slab, in VASP, 4 runs (14 atoms): 499 to 2,346 s each on 16 vCPUs (AMD EPYC).", "r²SCAN+rVV10 single point of a partly opened cut, in VASP, 2 runs (14 atoms): 1,044 to 2,854 s each on 16 vCPUs (AMD EPYC).", "r²SCAN relaxation of the crystal with its guest, in VASP, 2 runs (14 atoms): 838 to 936 s each on 16 vCPUs (AMD EPYC)."]}